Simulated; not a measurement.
{"formula": "Y2VRu3", "space_group": "Cmmm", "property": "Bader charges", "method": {"name": "r²SCAN, with Bader's analysis of the density", "program": "our DFT code", "known_error": "In our tests on over 100 crystals, our DFT code's and VASP's mean charges of an element differed by 0.01 e in the median, and by about 0.3 e at most, in perchlorates, where our DFT code's match a calculation with all the electrons."}, "notes": ["Sites are numbered by element in the order of the structure's list, and are given only where an element's atoms differ by 0.05 e or more.", "A Bader charge is not an oxidation state: in a salt it's usually smaller, and in an alloy it also counts how the atoms share the space.", "Our own script averages the atoms' charges, and gives any maximum of the density on a bond between two like atoms of a non-metal or metalloid to those atoms.", "Electrons between the atoms, as in an electride, count as an atom's unless the density has a maximum there."], "caution": "The crystal's structure or ground state is in some doubt; see the notes after the results.", "values": {"mean_charges_e": {"Y": 1.5, "V": 1.08, "Ru": -1.36}, "charges_of_unlike_sites_e": {"Ru1": -1.46, "Ru2": -1.31}, "mean_basin_volumes_Å3": {"Y": 13.8, "V": 10.7, "Ru": 22.1}}, "structure": {"cell": {"a": 4.576, "b": 13.705, "c": 6.669}, "sites": [["Y", "2a", 0, 0, 0], ["Y", "2d", 0, 0, 0.5], ["Y", "4i", 0, 0.3344, 0], ["V", "4j", 0, 0.3279, 0.5], ["Ru", "4l", 0, 0.5, 0.2735], ["Ru", "8n", 0, 0.177, 0.2847]], "relaxed_in": "r²SCAN", "starting_structure": "a guess, made by putting other elements into a known structure and scaling its cell"}, "ground_state": {"method": "r²SCAN", "program": "our DFT code", "energy_above_hull_meV_per_atom": 103, "magnetic_order": "none"}, "notes_on_the_results": {"notes": ["The remaining notes are on the crystal's structure and ground state.", "The crystal lies 103 meV per atom above another structure of this formula, one built by analogy with a form of Y₂NpRu₃, in space group P6_3/mmc."]}, "run_times": {"this_property": ["Our DFT code, r²SCAN single point with Bader charges (12 atoms, 432 k-points): 21 s on 16 vCPUs (Intel Xeon)."]}}